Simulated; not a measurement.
{"formula": "Y2OSe2", "space_group": "Pnma", "property": "Bader charges", "method": {"name": "r²SCAN, with Bader's analysis of the density", "program": "our DFT code", "known_error": "In our tests on over 100 crystals, our DFT code's and VASP's mean charges of an element differed by 0.01 e in the median, and by about 0.3 e at most, in perchlorates, where our DFT code's match a calculation with all the electrons."}, "notes": ["Sites are numbered by element in the order of the structure's list, and are given only where an element's atoms differ by 0.05 e or more.", "A Bader charge is not an oxidation state: in a salt it's usually smaller, and in an alloy it also counts how the atoms share the space.", "Our own script averages the atoms' charges, and gives any maximum of the density on a bond between two like atoms of a non-metal or metalloid to those atoms.", "The remaining notes are on the crystal's structure and ground state.", "The gap in r²SCAN is typically 20 to 30% too narrow, by our tests."], "structure": {"cell": {"a": 16.098, "b": 3.911, "c": 6.992}, "sites": [["Y", "4c", 0.0381, 0.25, 0.1963], ["Y", "4c", 0.1593, 0.25, 0.759], ["O", "4c", 0.0301, 0.25, 0.8729], ["Se", "4c", 0.318, 0.25, 0.5512], ["Se", "4c", 0.402, 0.25, 0.0108]], "relaxed_in": "r²SCAN", "starting_structure": "a guess, made by putting other elements into another crystal's structure, and relaxing or resizing it with learned potentials"}, "values": {"mean_charges_e": {"Y": 2.07, "O": -1.43, "Se": -1.36}, "charges_of_unlike_sites_e": {"Y1": 2.13, "Y2": 2.01}, "mean_basin_volumes_Å3": {"Y": 14.4, "O": 13.3, "Se": 34.0}}, "ground_state": {"method": "r²SCAN", "program": "our DFT code", "energy_above_hull_meV_per_atom": 13, "magnetic_order": "none"}, "notes_on_the_results": {"notes": ["The remaining notes are on the crystal's structure and ground state.", "An estimate puts this formula's other structure higher. It rests on a stored DFT result in our DFT code's r²SCAN+rVV10, shifted by a fit to the scale of our DFT code's r²SCAN. Only the shift depends on a structure that a learned potential relaxed."]}, "run_times": {"this_property": ["Our DFT code, r²SCAN single point with Bader charges (20 atoms, 100 k-points): 44 s on 4 vCPUs (AMD EPYC)."]}}